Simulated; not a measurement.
{"material": "P-42₁m BaS₃(101) on P-6m2 InSe(0001)", "family": "junctions of semiconductors and insulators", "design": {"substrate": "InSe P-6m2", "film": "BaS3", "fit": 1}, "method": "One abrupt interface between two stoichiometric slabs in vacuum, at 0 K, with the film strained to the substrate. Indices are on the axes of each space group's standard setting. Each crystal was relaxed beforehand in r²SCAN+rVV10 in VASP. The learned potential PET-MAD ranked its faces and endings, and with D3 chose the arrangement, and but for magnetic metals and some other magnets set the film's thinning and inner displacements and each slab's far face, which DFT holds as they are. r²SCAN+rVV10 in our DFT code (PAW, 480 eV, dipole correction) relaxed up to 6 Å on each side of the interface, and the same atoms of each slab alone, for up to three pairs of endings. The values are those of the pair with the highest work of separation less the cost of its two cuts, which is the potential's less what the bare slabs gain in DFT. Band edges are those of the unstrained bulk crystals in HSE06, plus any spin–orbit shift from r²SCAN in VASP, lined up by the atoms' potentials in each slab's middle, and followed to the interface along any field there.", "check_against_measurements": {"summary": "The valence offsets were compared with published measurements on 103 pairs, whatever face was measured, and the conduction offsets on 40, many of them derived from measured gaps. They were 0.91 and 0.93 eV off (root mean square). Half of the valence offsets were within 0.38 eV, but 19 missed by over 1 eV, and the worst by 3.9 eV. Sorted afterwards, those with a face that is said to be made neutral by a partly filled plane, or with a warning of a field, did no better than predicting no change, and those with a gap of over 6 eV were about 1.2 eV off. The work and the dipole are unchecked. About a fifth of the library was added after this comparison: most of its magnets, ordered alloys and semimetals, every crystal of over 24 atoms, and those with Pr, Nd or a noble gas.", "properties": {"valence offset": {"bar": "missed, with a mean error in a change of 0.92 eV, against a bar of 0.35 and 1.76 for predicting no change", "least_change_taken_as_resolved": "0.95 eV"}, "conduction offset": {"bar": "missed, with a mean error in a change of 0.70 eV, against a bar of 0.35 and 1.42 for predicting no change", "least_change_taken_as_resolved": "0.95 eV"}}}, "warnings": ["Nothing tests how far the two crystals would react in time, or whether this interface could be grown. Other faces, endings or oxygen contents can give very different values."], "substrate": {"formula": "InSe", "space_group": "P-6m2", "lattice_lengths_A": [4.026, 4.026, 16.891], "face": "(0001)", "cells_in_the_ending": 1, "outer_planes_before_relaxing": "Se, In at 1.3 Å", "on_the_relaxed_bare_face": "each element's outermost atom lies at a depth of 0.0 Å for Se and 1.3 Å for In", "hse06_gap_eV": 1.1, "r2scan_rvv10_gap_without_spin_orbit_coupling_eV": 0.79, "spin_orbit_coupling_included": true, "bare_ionisation_energy_eV": 5.66, "bare_electron_affinity_eV": 4.56}, "film": {"formula": "BaS3", "space_group": "P-42_1m", "lattice_lengths_A": [6.869, 6.869, 4.164], "face": "(101)", "cells_in_the_ending": 1, "outer_planes_before_relaxing": "S, Ba at 0.6 Å, S₂ at 1.3 Å, S₂ at 1.6 Å", "on_the_relaxed_bare_face": "each element's outermost atom lies at a depth of 0.0 Å for S and 0.8 Å for Ba", "note": "The lattice lengths are the unstrained crystal's, and the bare levels the strained film's.", "hse06_gap_eV": 2.45, "r2scan_rvv10_gap_without_spin_orbit_coupling_eV": 1.77, "spin_orbit_coupling_included": true, "bare_ionisation_energy_eV": 5.05, "bare_electron_affinity_eV": 2.6}, "fit": "1 cell of BaS₃(101) on 4 of InSe(0001), with [010] along [1-100], in 56.1 Å² and 112 atoms; the film is strained by +1.5% and +0.2% in the plane and −0.6% along its normal", "values": {"valence_offset_eV": 0.47, "conduction_offset_eV": 1.82, "work_of_separation_J_per_m2": 0.28, "shortest_distance_across_A": 3.29, "interface_dipole_eV": -0.14, "alignment": "staggered (type II), with the lower conduction edge in InSe and the higher valence edge in BaS₃"}, "standard_errors": {}, "definitions": {"valence_offset_eV": "The film's valence edge less the substrate's.", "conduction_offset_eV": "The film's conduction edge less the substrate's.", "work_of_separation_J_per_m2": "The energy to part the interface into two relaxed slabs, with the film still strained.", "shortest_distance_across_A": "The shortest distance between an atom of the substrate and one of the film.", "interface_dipole_eV": "How far joining raises the film's levels against the substrate's, from where a common vacuum level puts them."}, "search": ["the learned potential PET-MAD, with D3's dispersion, relaxed 32 placings, and has a work of separation of 0.31 J/m² for this one", "InSe ends, before relaxing and in one cell of its face, in Se, In at 1.3 Å", "BaS₃ ends, before relaxing and in one cell of its face, in S, Ba at 0.6 Å, S₂ at 1.3 Å, S₂ at 1.6 Å"], "other_endings": [], "bonding": "shortest distance across 3.29 Å (S–Se, the film's atom first); contacts within 1.17 times their covalent radii and 0.7 Å of both atoms' shortest: Ba–Se 3.6 per nm² at 3.56–3.84 Å", "structure": {"cell_A": [[0.0, 6.973, 0.0], [-8.052, 0.0, 0.0], [0.0, 0.0, 67.2]], "symbols": "Se In In Se Se In In Se Se In In Se Se In In Se Se In In Se Se In In Se Se In In Se Se In In Se Se In In Se Se In In Se Se In In Se Se In In Se Se In In Se Se In In Se Se In In Se Se In In Se S Ba S S S S Ba S S Ba S S S S Ba S S Ba S S S S Ba S S Ba S S S S Ba S S Ba S S S S Ba S S Ba S S S S Ba S", "substrate_atoms": 64, "positions_from_the_learned_potential_A": [[-4.02, 0.01, 6.78], [-4.02, 2.33, 8.05], [-4.03, 2.32, 10.84], [-4.03, 0.0, 12.11], [-2.01, 1.16, 15.23], [-4.03, 0.0, 16.5], [-4.03, 0.0, 19.29], [-2.01, 1.16, 20.56], [-4.03, 0.0, 23.68], [-4.03, 2.32, 24.95], [-4.03, 2.32, 27.73], [-4.03, 0.0, 29.0], [-2.01, 1.16, 32.12], [-4.03, 6.97, 33.42], [-4.04, 6.93, 36.24], [-1.97, 1.15, 37.43], [-6.03, 3.49, 6.78], [-6.03, 5.82, 8.05], [-6.04, 5.81, 10.84], [-6.04, 3.49, 12.11], [-4.03, 4.65, 15.23], [-6.04, 3.49, 16.5], [-6.04, 3.49, 19.29], [-4.03, 4.65, 20.56], [-6.04, 3.49, 23.68], [-6.04, 5.81, 24.95], [-6.04, 5.81, 27.73], [-6.04, 3.49, 29.0], [-4.03, 4.65, 32.12], [-6.04, 3.49, 33.39], [-6.0, 3.44, 36.2], [-4.01, 4.59, 37.52], [-8.05, 0.01, 6.78], [-8.05, 2.33, 8.05], [0.0, 2.32, 10.84], [0.0, 0.0, 12.11], [-6.04, 1.16, 15.23], [0.0, 0.0, 16.5], [0.0, 0.0, 19.29], [-6.04, 1.16, 20.56], [0.0, 0.0, 23.68], [0.0, 2.32, 24.95], [0.0, 2.32, 27.73], [0.0, 0.0, 29.0], [-6.04, 1.16, 32.12], [-8.05, 0.0, 33.35], [-8.02, 0.02, 36.12], [-6.07, 1.14, 37.49], [-2.01, 3.49, 6.78], [-2.01, 5.82, 8.05], [-2.01, 5.81, 10.84], [-2.01, 3.49, 12.11], [0.0, 4.65, 15.23], [-2.01, 3.49, 16.5], [-2.01, 3.49, 19.29], [0.0, 4.65, 20.56], [-2.01, 3.49, 23.68], [-2.01, 5.81, 24.95], [-2.01, 5.81, 27.73], [-2.01, 3.49, 29.0], [0.0, 4.65, 32.12], [-2.01, 3.48, 33.37], [-2.03, 3.48, 36.16], [-0.0, 4.66, 37.42], [-6.61, 3.79, 60.42], [-1.32, 2.59, 59.6], [-4.42, 1.42, 59.17], [-1.73, 6.12, 59.15], [-6.06, 2.65, 58.78], [-3.33, 4.83, 58.86], [-6.25, 6.0, 58.12], [-1.19, 0.29, 57.5], [-0.56, 3.82, 56.8], [-3.51, 2.57, 56.28], [-6.48, 1.31, 55.57], [-3.9, 6.04, 55.55], [-0.07, 2.55, 55.23], [-5.55, 4.81, 55.23], [-0.52, 6.06, 54.51], [-3.45, 0.34, 53.97], [-2.71, 3.83, 53.29], [-5.63, 2.57, 52.75], [-0.58, 1.31, 52.04], [-6.06, 6.03, 52.0], [-2.22, 2.56, 51.72], [-7.71, 4.81, 51.69], [-2.68, 6.06, 50.97], [-5.62, 0.34, 50.43], [-4.88, 3.83, 49.75], [-7.79, 2.57, 49.21], [-2.75, 1.31, 48.5], [-0.17, 6.03, 48.46], [-4.38, 2.56, 48.18], [-1.82, 4.81, 48.15], [-4.85, 6.06, 47.43], [-7.78, 0.34, 46.89], [-7.04, 3.83, 46.21], [-1.9, 2.57, 45.67], [-4.94, 1.33, 44.94], [-2.37, 6.04, 44.95], [-6.59, 2.56, 44.63], [-4.0, 4.78, 44.65], [-7.01, 6.06, 43.87], [-1.9, 0.32, 43.36], [-1.23, 3.79, 42.65], [-4.22, 2.58, 42.09], [-7.15, 1.34, 41.35], [-4.49, 6.05, 41.54], [-0.68, 2.62, 41.01], [-6.11, 4.86, 41.01], [-1.06, 6.07, 40.43], [-3.88, 0.3, 39.99]], "relaxed_positions_A": [[-4.02, 0.01, 6.78], [-4.02, 2.33, 8.05], [-4.03, 2.32, 10.84], [-4.03, 0.0, 12.11], [-2.01, 1.16, 15.23], [-4.03, 0.0, 16.5], [-4.03, 0.0, 19.29], [-2.01, 1.16, 20.56], [-4.03, 0.0, 23.68], [-4.03, 2.32, 24.95], [-4.03, 2.32, 27.73], [-4.03, 0.0, 29.0], [-2.01, 1.16, 32.12], [-4.03, 6.97, 33.43], [-4.04, 6.96, 36.25], [-1.97, 1.17, 37.41], [-6.03, 3.49, 6.78], [-6.03, 5.82, 8.05], [-6.04, 5.81, 10.84], [-6.04, 3.49, 12.11], [-4.03, 4.65, 15.23], [-6.04, 3.49, 16.5], [-6.04, 3.49, 19.29], [-4.03, 4.65, 20.56], [-6.04, 3.49, 23.68], [-6.04, 5.81, 24.95], [-6.04, 5.81, 27.73], [-6.04, 3.49, 29.0], [-4.03, 4.65, 32.12], [-6.04, 3.49, 33.39], [-6.01, 3.46, 36.19], [-4.01, 4.61, 37.49], [-8.05, 0.01, 6.78], [-8.05, 2.33, 8.05], [0.0, 2.32, 10.84], [0.0, 0.0, 12.11], [-6.04, 1.16, 15.23], [0.0, 0.0, 16.5], [0.0, 0.0, 19.29], [-6.04, 1.16, 20.56], [0.0, 0.0, 23.68], [0.0, 2.32, 24.95], [0.0, 2.32, 27.73], [0.0, 0.0, 29.0], [-6.04, 1.16, 32.12], [-8.05, 0.0, 33.36], [-8.02, 0.03, 36.11], [-6.07, 1.16, 37.48], [-2.01, 3.49, 6.78], [-2.01, 5.82, 8.05], [-2.01, 5.81, 10.84], [-2.01, 3.49, 12.11], [0.0, 4.65, 15.23], [-2.01, 3.49, 16.5], [-2.01, 3.49, 19.29], [0.0, 4.65, 20.56], [-2.01, 3.49, 23.68], [-2.01, 5.81, 24.95], [-2.01, 5.81, 27.73], [-2.01, 3.49, 29.0], [0.0, 4.65, 32.12], [-2.01, 3.49, 33.37], [-2.02, 3.51, 36.15], [0.0, 4.67, 37.4], [-6.63, 3.78, 60.41], [-1.34, 2.58, 59.59], [-4.44, 1.41, 59.17], [-1.76, 6.11, 59.15], [-6.09, 2.64, 58.77], [-3.35, 4.82, 58.85], [-6.27, 6.0, 58.12], [-1.22, 0.28, 57.49], [-0.58, 3.82, 56.79], [-3.53, 2.56, 56.27], [-6.5, 1.3, 55.57], [-3.93, 6.04, 55.55], [-0.09, 2.54, 55.23], [-5.57, 4.8, 55.22], [-0.54, 6.05, 54.5], [-3.48, 0.33, 53.96], [-2.73, 3.82, 53.28], [-5.65, 2.56, 52.74], [-0.6, 1.3, 52.03], [-6.08, 6.02, 52.0], [-2.24, 2.55, 51.71], [-7.73, 4.8, 51.68], [-2.7, 6.05, 50.97], [-5.64, 0.33, 50.42], [-4.9, 3.82, 49.74], [-7.82, 2.56, 49.2], [-2.77, 1.3, 48.49], [-0.2, 6.02, 48.46], [-4.4, 2.55, 48.17], [-1.84, 4.8, 48.14], [-4.87, 6.05, 47.43], [-7.8, 0.33, 46.88], [-7.06, 3.82, 46.2], [-1.93, 2.56, 45.66], [-4.96, 1.32, 44.93], [-2.38, 6.03, 44.95], [-6.6, 2.56, 44.62], [-4.02, 4.79, 44.63], [-7.01, 6.06, 43.87], [-1.9, 0.32, 43.37], [-1.22, 3.78, 42.66], [-4.22, 2.56, 42.09], [-7.16, 1.34, 41.31], [-4.47, 6.06, 41.52], [-0.71, 2.61, 41.01], [-6.09, 4.85, 41.0], [-1.08, 6.05, 40.5], [-3.86, 0.29, 39.94]], "largest_force_eV_per_A": 0.03}, "run_times": ["structure search with the learned potential PET-MAD and D3 (112 atoms): 177 s on 16 vCPUs (AMD EPYC).", "r²SCAN+rVV10 potentials and edges of a bulk crystal in our DFT code, 2 runs (8 atoms): 7 to 10 s each on 16 vCPUs (AMD EPYC, Intel Xeon).", "HSE06 band edges of a bulk crystal in our DFT code, 2 runs (8 atoms): 10 to 15 s each on 16 vCPUs (AMD EPYC, Intel Xeon).", "r²SCAN+rVV10 relaxation of a slab in our DFT code, 3 runs (48 to 112 atoms): 43 to 259 s each on 16 vCPUs (Intel Xeon).", "r²SCAN+rVV10 single point of a slab in our DFT code, 3 runs (48 to 112 atoms): 44 to 243 s each on 16 vCPUs (Intel Xeon)."]}